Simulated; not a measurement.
{"material": "Cmcm Sr₃Sn₂O₇(100) on Pa-3 PtAs₂(110)", "family": "junctions of semiconductors and insulators", "design": {"substrate": "PtAs2", "film": "Sr3Sn2O7", "fit": 1}, "method": "One abrupt interface between two stoichiometric slabs in vacuum, at 0 K, with the film strained to the substrate. Indices are on the axes of each space group's standard setting. Each crystal was relaxed beforehand in r²SCAN+rVV10 in VASP. The learned potential PET-MAD ranked its faces and endings, and with D3 chose the arrangement, and but for magnetic metals and some other magnets set the film's thinning and inner displacements and each slab's far face, which DFT holds as they are. r²SCAN+rVV10 in our DFT code (PAW, 480 eV, dipole correction) relaxed up to 6 Å on each side of the interface, and the same atoms of each slab alone, for up to three pairs of endings. The values are those of the pair with the highest work of separation less the cost of its two cuts, which is the potential's. Band edges are those of the unstrained bulk crystals in HSE06, plus any spin–orbit shift, lined up by the atoms' potentials in each slab's middle, and followed to the interface along any field there. The spin–orbit shifts of PtAs₂ and Sr₃Sn₂O₇ are from r²SCAN in VASP.", "check_against_measurements": {"summary": "The valence offsets were compared with published measurements on 103 pairs, whatever face was measured, and the conduction offsets on 40, many of them derived from measured gaps. They were 0.91 and 0.93 eV off (root mean square). Half of the valence offsets were within 0.38 eV, but 19 missed by over 1 eV, and the worst by 3.9 eV. Sorted afterwards, those with a face that is said to be made neutral by a partly filled plane, or with a warning of a field, did no better than predicting no change, and those with a gap of over 6 eV were about 1.2 eV off. The work and the dipole are unchecked. About a fifth of the library was added after this comparison: most of its magnets, ordered alloys and semimetals, every crystal of over 24 atoms, and those with Pr, Nd or a noble gas.", "properties": {"valence offset": {"bar": "missed, with a mean error in a change of 0.92 eV, against a bar of 0.35 and 1.76 for predicting no change", "least_change_taken_as_resolved": "0.95 eV"}, "conduction offset": {"bar": "missed, with a mean error in a change of 0.70 eV, against a bar of 0.35 and 1.42 for predicting no change", "least_change_taken_as_resolved": "0.95 eV"}}}, "known_limit": "Our DFT code often warns that a k-mesh, which is shifted off Γ, lacks the crystal's symmetry. For 107 bulk crystals with that warning, the HSE06 gaps were within 0.1 eV of VASP's. Its effect on the slabs is untested.", "warnings": ["Nothing tests how far the two crystals would react in time, or whether this interface could be grown. Other faces, endings or oxygen contents can give very different values."], "caution": "Some of these results are doubtful; see the notes after them.", "substrate": {"formula": "PtAs2", "space_group": "Pa-3", "lattice_lengths_A": [5.996, 5.996, 5.996], "face": "(110)", "cells_in_the_ending": 1, "outer_planes_before_relaxing": "As, Pt₂As₂ at 1.0 Å, As₂ at 2.0 Å (the cut goes through a plane of As₂, and leaves it partly filled, with As)", "on_the_relaxed_bare_face": "each element's outermost atom lies at a depth of 0.0 Å for As and 1.1 Å for Pt", "hse06_gap_eV": 0.64, "r2scan_rvv10_gap_without_spin_orbit_coupling_eV": 0.44, "spin_orbit_coupling_included": true, "bare_ionisation_energy_eV": 5.23, "bare_electron_affinity_eV": 4.59}, "film": {"formula": "Sr3Sn2O7", "space_group": "Cmcm", "lattice_lengths_A": [20.533, 5.791, 5.709], "face": "(100)", "cells_in_the_ending": 1, "outer_planes_before_relaxing": "Sr₂O₂, Sn₂O₂ at 1.9 Å, O₂ at 2.3 Å", "on_the_relaxed_bare_face": "each element's outermost atom lies at a depth of 0.0 Å for O, 0.2 Å for Sr and 2.0 Å for Sn", "note": "The lattice lengths are the unstrained crystal's, and the bare levels the strained film's.", "hse06_gap_eV": 4.12, "r2scan_rvv10_gap_without_spin_orbit_coupling_eV": 3.16, "spin_orbit_coupling_included": true, "bare_ionisation_energy_eV": 5.39, "bare_electron_affinity_eV": 1.27}, "fit": "3 cells of Sr₃Sn₂O₇(100) on 2 of PtAs₂(110), with [010] along [001], in 101.7 Å² and 276 atoms; the film is strained by +3.5% and −1.0% in the plane and −0.9% along its normal", "values": {"valence_offset_eV": -2.59, "conduction_offset_eV": 0.89, "work_of_separation_J_per_m2": 0.68, "shortest_distance_across_A": 1.86, "interface_dipole_eV": -2.43, "alignment": "straddling (type I), with the lower conduction edge in PtAs₂ and the higher valence edge in PtAs₂"}, "standard_errors": {}, "definitions": {"valence_offset_eV": "The film's valence edge less the substrate's.", "conduction_offset_eV": "The film's conduction edge less the substrate's.", "work_of_separation_J_per_m2": "The energy to part the interface into two relaxed slabs, with the film still strained.", "shortest_distance_across_A": "The shortest distance between an atom of the substrate and one of the film.", "interface_dipole_eV": "How far joining raises the film's levels against the substrate's, from where a common vacuum level puts them."}, "search": ["the learned potential PET-MAD, with D3's dispersion, relaxed 32 placings, and has a work of separation of 0.87 J/m² for this one", "PtAs₂ ends, before relaxing and in one cell of its face, in As, Pt₂As₂ at 1.0 Å, As₂ at 2.0 Å (the cut goes through a plane of As₂, and leaves it partly filled, with As)", "Sr₃Sn₂O₇ ends, before relaxing and in one cell of its face, in Sr₂O₂, Sn₂O₂ at 1.9 Å, O₂ at 2.3 Å"], "other_endings": [], "bonding": "shortest distance across 1.86 Å (O–As, the film's atom first); contacts within 1.17 times their covalent radii and 0.7 Å of both atoms' shortest: O–As 2.0 per nm² at 1.86–1.87 Å, Sr–As 3.9 per nm² at 3.15–3.45 Å, Sr–Pt 3.9 per nm² at 3.25–3.65 Å", "structure": {"cell_A": [[5.996, 0.0, 0.0], [0.0, 16.959, 0.0], [0.0, 0.0, 56.0]], "symbols": "As Pt Pt As As As As Pt Pt As As As As Pt Pt As As As As Pt Pt As As As As Pt Pt As As As As Pt Pt As As As As Pt Pt As As As As Pt Pt As As As As Pt Pt As As As As Pt Pt As As As As Pt Pt As As As As Pt Pt As As As As Pt Pt As As As As Pt Pt As As As As Pt Pt As As As As Pt Pt As As As As Pt Pt As As As As Pt Pt As As As As Pt Pt As As As As Pt Pt As As As As Pt Pt As As As As Pt Pt As As As O O Sr Sr O O Sn Sn O O Sr Sr O O O O Sn Sn O O Sr Sr O O O O Sr Sr O O Sn Sn O O Sr Sr O O O O Sn Sn O O Sr Sr O O O O Sr Sr O O Sn Sn O O Sr Sr O O O O Sn Sn O O Sr Sr O O O O Sr Sr O O Sn Sn O O Sr Sr O O O O Sn Sn O O Sr Sr O O O O Sr Sr O O Sn Sn O O Sr Sr O O O O Sn Sn O O Sr Sr O O O O Sr Sr O O Sn Sn O O Sr Sr O O O O Sn Sn O O Sr Sr O O", "substrate_atoms": 132, "positions_from_the_learned_potential_A": [[3.77, 0.87, 6.57], [0.06, 4.23, 7.7], [5.86, 0.21, 7.66], [2.27, 5.17, 7.38], [3.79, 3.2, 7.61], [2.26, 0.06, 8.38], [5.27, 6.43, 8.48], [2.99, 2.12, 9.74], [3.0, 6.35, 9.53], [5.27, 1.18, 9.76], [0.74, 3.08, 9.66], [0.68, 6.37, 10.53], [3.68, 4.28, 10.78], [6.0, 16.93, 11.78], [5.99, 4.26, 11.74], [2.3, 0.93, 11.79], [3.69, 7.46, 11.73], [2.3, 4.24, 12.75], [5.3, 2.12, 12.89], [3.0, 6.36, 13.88], [3.0, 2.12, 13.88], [5.3, 5.37, 13.88], [0.7, 7.35, 13.88], [0.7, 2.12, 14.87], [3.7, 0.0, 15.01], [0.0, 4.24, 16.0], [0.0, 0.0, 16.0], [2.3, 5.23, 16.0], [3.7, 3.25, 16.0], [2.3, 0.0, 16.99], [5.3, 6.36, 17.13], [3.0, 2.12, 18.12], [3.0, 6.36, 18.12], [5.3, 1.13, 18.12], [0.7, 3.11, 18.12], [0.7, 6.36, 19.11], [3.7, 4.24, 19.25], [0.0, 0.0, 20.24], [0.0, 4.24, 20.24], [2.3, 0.99, 20.24], [3.7, 7.49, 20.24], [2.3, 4.24, 21.22], [5.3, 2.12, 21.37], [3.0, 6.36, 22.36], [3.0, 2.12, 22.36], [5.3, 5.37, 22.36], [0.7, 7.35, 22.36], [0.7, 2.12, 23.34], [3.7, 0.0, 23.49], [5.99, 4.25, 24.45], [0.01, 16.95, 24.5], [2.29, 5.24, 24.48], [3.69, 3.28, 24.47], [2.32, 16.92, 25.48], [5.27, 6.36, 25.62], [2.97, 2.14, 26.57], [2.94, 6.39, 26.6], [5.25, 1.19, 26.58], [0.71, 3.07, 26.51], [0.65, 6.36, 27.63], [3.61, 4.31, 27.82], [0.08, 16.84, 28.41], [5.93, 4.26, 28.5], [2.3, 0.88, 28.61], [3.64, 7.44, 28.8], [2.0, 4.02, 29.68], [3.77, 9.35, 6.57], [0.06, 12.71, 7.7], [5.86, 8.69, 7.66], [2.27, 13.65, 7.38], [3.79, 11.68, 7.61], [2.26, 8.54, 8.38], [5.27, 14.91, 8.48], [2.99, 10.6, 9.74], [3.0, 14.83, 9.53], [5.27, 9.66, 9.76], [0.74, 11.56, 9.66], [0.68, 14.85, 10.53], [3.68, 12.76, 10.78], [6.0, 8.45, 11.78], [5.99, 12.74, 11.74], [2.3, 9.41, 11.79], [3.69, 15.94, 11.73], [2.3, 12.72, 12.75], [5.3, 10.6, 12.89], [3.0, 14.84, 13.88], [3.0, 10.6, 13.88], [5.3, 13.85, 13.88], [0.7, 15.82, 13.88], [0.7, 10.6, 14.87], [3.7, 8.48, 15.01], [0.0, 12.72, 16.0], [0.0, 8.48, 16.0], [2.3, 13.7, 16.0], [3.7, 11.73, 16.0], [2.3, 8.48, 16.99], [5.3, 14.84, 17.13], [3.0, 10.6, 18.12], [3.0, 14.84, 18.12], [5.3, 9.61, 18.12], [0.7, 11.59, 18.12], [0.7, 14.84, 19.11], [3.7, 12.72, 19.25], [0.0, 8.48, 20.24], [0.0, 12.72, 20.24], [2.3, 9.47, 20.24], [3.7, 15.97, 20.24], [2.3, 12.72, 21.22], [5.3, 10.6, 21.37], [3.0, 14.84, 22.36], [3.0, 10.6, 22.36], [5.3, 13.85, 22.36], [0.7, 15.82, 22.36], [0.7, 10.6, 23.34], [3.7, 8.48, 23.49], [0.01, 12.73, 24.48], [5.98, 8.48, 24.48], [2.31, 13.71, 24.49], [3.7, 11.77, 24.46], [2.29, 8.48, 25.41], [5.37, 14.8, 25.71], [2.99, 10.62, 26.53], [3.05, 14.76, 26.63], [5.25, 9.64, 26.58], [0.69, 11.58, 26.59], [0.8, 14.66, 27.74], [3.78, 12.66, 27.89], [5.81, 8.46, 28.59], [0.1, 12.47, 28.76], [2.12, 9.31, 28.42], [3.77, 15.92, 28.72], [2.09, 11.26, 29.78], [2.51, 7.77, 49.43], [4.74, 10.56, 49.43], [4.97, 7.77, 49.19], [2.29, 10.57, 49.19], [0.63, 9.17, 47.7], [0.63, 6.34, 47.72], [2.11, 7.75, 47.45], [5.14, 10.58, 47.45], [3.62, 9.17, 47.13], [3.63, 6.35, 47.14], [2.13, 10.58, 45.44], [5.12, 7.76, 45.44], [5.56, 10.59, 45.45], [1.69, 7.75, 45.45], [3.63, 9.17, 43.75], [3.62, 6.34, 43.75], [5.13, 10.59, 43.45], [2.12, 7.76, 43.45], [0.63, 9.17, 43.2], [0.62, 6.35, 43.19], [2.23, 10.58, 41.67], [5.02, 7.76, 41.67], [4.77, 10.58, 41.44], [2.48, 7.76, 41.44], [5.48, 7.77, 39.3], [1.77, 10.58, 39.3], [2.03, 7.76, 39.08], [5.22, 10.58, 39.08], [3.62, 9.17, 37.54], [3.63, 6.34, 37.55], [5.12, 7.76, 37.29], [2.13, 10.59, 37.29], [0.63, 9.17, 36.99], [0.63, 6.35, 36.99], [5.11, 10.56, 35.34], [2.15, 7.72, 35.32], [2.57, 10.68, 35.29], [4.71, 7.76, 35.26], [0.81, 9.02, 33.63], [0.52, 6.22, 33.43], [2.09, 10.64, 33.32], [5.12, 7.83, 33.26], [3.72, 9.35, 33.01], [3.52, 6.48, 33.0], [5.09, 10.68, 31.36], [1.95, 7.8, 31.51], [1.57, 10.36, 31.32], [5.5, 7.82, 31.25], [2.51, 13.42, 49.43], [4.74, 16.22, 49.43], [4.97, 13.42, 49.19], [2.29, 16.23, 49.19], [0.63, 14.82, 47.7], [0.63, 11.99, 47.72], [2.11, 13.41, 47.45], [5.14, 16.24, 47.45], [3.62, 14.82, 47.13], [3.63, 12.0, 47.14], [2.13, 16.24, 45.44], [5.12, 13.41, 45.44], [5.56, 16.24, 45.45], [1.69, 13.4, 45.45], [3.63, 14.82, 43.75], [3.62, 12.0, 43.75], [5.13, 16.24, 43.45], [2.12, 13.41, 43.45], [0.63, 14.83, 43.2], [0.62, 12.0, 43.19], [2.23, 16.23, 41.67], [5.02, 13.42, 41.67], [4.77, 16.23, 41.44], [2.48, 13.41, 41.44], [5.48, 13.42, 39.3], [1.77, 16.23, 39.3], [2.03, 13.41, 39.08], [5.22, 16.23, 39.08], [3.62, 14.82, 37.54], [3.63, 12.0, 37.55], [5.12, 13.41, 37.29], [2.13, 16.24, 37.29], [0.63, 14.83, 36.99], [0.63, 12.0, 36.99], [5.12, 16.15, 35.28], [2.14, 13.39, 35.32], [2.58, 16.12, 35.33], [4.69, 13.39, 35.24], [0.75, 14.65, 33.55], [0.37, 11.77, 33.56], [2.13, 16.22, 33.39], [5.11, 13.38, 33.2], [3.79, 14.95, 32.98], [3.37, 12.17, 32.84], [5.23, 16.38, 31.5], [2.09, 13.9, 31.27], [1.73, 16.31, 31.43], [5.61, 13.26, 31.18], [2.51, 2.12, 49.43], [4.74, 4.91, 49.43], [4.97, 2.12, 49.19], [2.29, 4.92, 49.19], [0.63, 3.52, 47.7], [0.63, 0.69, 47.72], [2.11, 2.1, 47.45], [5.14, 4.93, 47.45], [3.62, 3.52, 47.13], [3.63, 0.69, 47.14], [2.13, 4.93, 45.44], [5.12, 2.11, 45.44], [5.56, 4.94, 45.45], [1.69, 2.09, 45.45], [3.63, 3.52, 43.75], [3.62, 0.69, 43.75], [5.13, 4.93, 43.45], [2.12, 2.1, 43.45], [0.63, 3.52, 43.2], [0.62, 0.7, 43.19], [2.23, 4.93, 41.67], [5.02, 2.11, 41.67], [4.77, 4.93, 41.44], [2.48, 2.11, 41.44], [5.48, 2.11, 39.3], [1.77, 4.92, 39.3], [2.03, 2.11, 39.08], [5.22, 4.93, 39.08], [3.62, 3.52, 37.54], [3.63, 0.69, 37.55], [5.12, 2.1, 37.29], [2.13, 4.93, 37.29], [0.63, 3.52, 36.99], [0.63, 0.69, 36.99], [5.13, 4.93, 35.29], [2.13, 2.1, 35.32], [2.54, 4.98, 35.27], [4.71, 2.3, 35.29], [0.79, 3.44, 33.46], [0.55, 0.61, 33.73], [2.16, 4.94, 33.27], [5.11, 2.13, 33.3], [3.73, 3.67, 32.93], [3.53, 0.78, 33.25], [5.13, 5.12, 31.42], [1.95, 1.82, 31.63], [1.87, 5.2, 31.1], [5.47, 1.91, 31.36]], "relaxed_positions_A": [[3.77, 0.87, 6.57], [0.06, 4.23, 7.7], [5.86, 0.21, 7.66], [2.27, 5.17, 7.38], [3.79, 3.2, 7.61], [2.26, 0.06, 8.38], [5.27, 6.43, 8.48], [2.99, 2.12, 9.74], [3.0, 6.35, 9.53], [5.27, 1.18, 9.76], [0.74, 3.08, 9.66], [0.68, 6.37, 10.53], [3.68, 4.28, 10.78], [6.0, 16.93, 11.78], [5.99, 4.26, 11.74], [2.3, 0.93, 11.79], [3.69, 7.46, 11.73], [2.3, 4.24, 12.75], [5.3, 2.12, 12.89], [3.0, 6.36, 13.88], [3.0, 2.12, 13.88], [5.3, 5.37, 13.88], [0.7, 7.35, 13.88], [0.7, 2.12, 14.87], [3.7, 0.0, 15.01], [0.0, 4.24, 16.0], [0.0, 0.0, 16.0], [2.3, 5.23, 16.0], [3.7, 3.25, 16.0], [2.3, 0.0, 16.99], [5.3, 6.36, 17.13], [3.0, 2.12, 18.12], [3.0, 6.36, 18.12], [5.3, 1.13, 18.12], [0.7, 3.11, 18.12], [0.7, 6.36, 19.11], [3.7, 4.24, 19.25], [0.0, 0.0, 20.24], [0.0, 4.24, 20.24], [2.3, 0.99, 20.24], [3.7, 7.49, 20.24], [2.3, 4.24, 21.22], [5.3, 2.12, 21.37], [3.0, 6.36, 22.36], [3.0, 2.12, 22.36], [5.3, 5.37, 22.36], [0.7, 7.35, 22.36], [0.7, 2.12, 23.34], [3.7, 0.0, 23.49], [5.98, 4.24, 24.47], [0.01, 16.95, 24.5], [2.3, 5.23, 24.49], [3.67, 3.26, 24.49], [2.32, 16.91, 25.49], [5.29, 6.36, 25.64], [2.94, 2.1, 26.62], [2.98, 6.39, 26.61], [5.22, 1.14, 26.62], [0.67, 3.05, 26.55], [0.72, 6.37, 27.64], [3.61, 4.28, 27.83], [0.06, 16.81, 28.44], [5.94, 4.31, 28.52], [2.28, 0.88, 28.71], [3.7, 7.44, 28.81], [1.99, 4.06, 29.75], [3.77, 9.35, 6.57], [0.06, 12.71, 7.7], [5.86, 8.69, 7.66], [2.27, 13.65, 7.38], [3.79, 11.68, 7.61], [2.26, 8.54, 8.38], [5.27, 14.91, 8.48], [2.99, 10.6, 9.74], [3.0, 14.83, 9.53], [5.27, 9.66, 9.76], [0.74, 11.56, 9.66], [0.68, 14.85, 10.53], [3.68, 12.76, 10.78], [6.0, 8.45, 11.78], [5.99, 12.74, 11.74], [2.3, 9.41, 11.79], [3.69, 15.94, 11.73], [2.3, 12.72, 12.75], [5.3, 10.6, 12.89], [3.0, 14.84, 13.88], [3.0, 10.6, 13.88], [5.3, 13.85, 13.88], [0.7, 15.82, 13.88], [0.7, 10.6, 14.87], [3.7, 8.48, 15.01], [0.0, 12.72, 16.0], [0.0, 8.48, 16.0], [2.3, 13.7, 16.0], [3.7, 11.73, 16.0], [2.3, 8.48, 16.99], [5.3, 14.84, 17.13], [3.0, 10.6, 18.12], [3.0, 14.84, 18.12], [5.3, 9.61, 18.12], [0.7, 11.59, 18.12], [0.7, 14.84, 19.11], [3.7, 12.72, 19.25], [0.0, 8.48, 20.24], [0.0, 12.72, 20.24], [2.3, 9.47, 20.24], [3.7, 15.97, 20.24], [2.3, 12.72, 21.22], [5.3, 10.6, 21.37], [3.0, 14.84, 22.36], [3.0, 10.6, 22.36], [5.3, 13.85, 22.36], [0.7, 15.82, 22.36], [0.7, 10.6, 23.34], [3.7, 8.48, 23.49], [0.02, 12.73, 24.45], [6.0, 8.47, 24.48], [2.32, 13.71, 24.48], [3.71, 11.76, 24.45], [2.3, 8.48, 25.43], [5.38, 14.81, 25.69], [3.01, 10.63, 26.54], [3.08, 14.76, 26.62], [5.27, 9.66, 26.59], [0.74, 11.57, 26.51], [0.82, 14.67, 27.71], [3.85, 12.68, 27.88], [5.9, 8.44, 28.54], [0.17, 12.45, 28.65], [2.17, 9.35, 28.47], [3.76, 15.9, 28.73], [2.08, 11.25, 29.92], [2.47, 7.81, 49.55], [4.7, 10.6, 49.55], [4.93, 7.81, 49.31], [2.24, 10.61, 49.32], [0.58, 9.21, 47.82], [0.58, 6.38, 47.85], [2.07, 7.79, 47.58], [5.09, 10.62, 47.58], [3.58, 9.21, 47.25], [3.58, 6.39, 47.26], [2.09, 10.62, 45.56], [5.08, 7.8, 45.56], [5.52, 10.63, 45.57], [1.64, 7.79, 45.57], [3.58, 9.21, 43.88], [3.58, 6.38, 43.88], [5.09, 10.63, 43.57], [2.07, 7.79, 43.57], [0.59, 9.21, 43.32], [0.58, 6.39, 43.32], [2.19, 10.62, 41.79], [4.98, 7.8, 41.79], [4.72, 10.62, 41.57], [2.44, 7.8, 41.57], [5.43, 7.8, 39.42], [1.73, 10.62, 39.42], [1.98, 7.8, 39.2], [5.18, 10.62, 39.2], [3.58, 9.21, 37.66], [3.58, 6.38, 37.67], [5.07, 7.79, 37.41], [2.09, 10.62, 37.41], [0.58, 9.21, 37.11], [0.58, 6.39, 37.11], [5.06, 10.6, 35.46], [2.1, 7.74, 35.41], [2.52, 10.69, 35.42], [4.67, 7.81, 35.38], [0.76, 9.07, 33.76], [0.47, 6.25, 33.57], [2.03, 10.68, 33.45], [5.07, 7.89, 33.38], [3.68, 9.42, 33.1], [3.43, 6.56, 33.14], [5.01, 10.84, 31.45], [1.91, 7.86, 31.58], [1.44, 10.41, 31.45], [5.45, 7.82, 31.41], [2.47, 13.46, 49.55], [4.7, 16.26, 49.55], [4.93, 13.46, 49.31], [2.24, 16.27, 49.32], [0.58, 14.86, 47.82], [0.58, 12.03, 47.85], [2.07, 13.45, 47.58], [5.09, 16.28, 47.58], [3.58, 14.86, 47.25], [3.58, 12.04, 47.26], [2.09, 16.27, 45.56], [5.08, 13.45, 45.56], [5.52, 16.28, 45.57], [1.64, 13.44, 45.57], [3.58, 14.86, 43.88], [3.58, 12.03, 43.88], [5.09, 16.28, 43.57], [2.07, 13.45, 43.57], [0.59, 14.87, 43.32], [0.58, 12.04, 43.32], [2.19, 16.27, 41.79], [4.98, 13.45, 41.79], [4.72, 16.27, 41.57], [2.44, 13.45, 41.57], [5.43, 13.46, 39.42], [1.73, 16.27, 39.42], [1.98, 13.45, 39.2], [5.18, 16.27, 39.2], [3.58, 14.86, 37.66], [3.58, 12.04, 37.67], [5.07, 13.45, 37.41], [2.09, 16.28, 37.41], [0.58, 14.86, 37.11], [0.58, 12.04, 37.11], [5.07, 16.21, 35.41], [2.09, 13.42, 35.42], [2.54, 16.21, 35.47], [4.63, 13.42, 35.4], [0.69, 14.73, 33.78], [0.35, 11.84, 33.73], [2.07, 16.27, 33.53], [5.07, 13.45, 33.39], [3.72, 15.01, 33.17], [3.3, 12.23, 33.01], [5.16, 16.36, 31.59], [2.04, 13.92, 31.42], [1.67, 16.31, 31.57], [5.54, 13.4, 31.43], [2.47, 2.15, 49.55], [4.7, 4.95, 49.55], [4.93, 2.15, 49.31], [2.24, 4.96, 49.32], [0.58, 3.55, 47.82], [0.58, 0.73, 47.85], [2.07, 2.14, 47.58], [5.09, 4.97, 47.58], [3.58, 3.56, 47.25], [3.58, 0.73, 47.26], [2.09, 4.97, 45.56], [5.08, 2.15, 45.56], [5.52, 4.98, 45.57], [1.64, 2.13, 45.57], [3.58, 3.55, 43.88], [3.58, 0.73, 43.88], [5.09, 4.97, 43.57], [2.07, 2.14, 43.57], [0.59, 3.56, 43.32], [0.58, 0.73, 43.32], [2.19, 4.97, 41.79], [4.98, 2.15, 41.79], [4.72, 4.97, 41.57], [2.44, 2.15, 41.57], [5.43, 2.15, 39.42], [1.73, 4.96, 39.42], [1.98, 2.15, 39.2], [5.18, 4.97, 39.2], [3.58, 3.56, 37.66], [3.58, 0.73, 37.67], [5.07, 2.14, 37.41], [2.09, 4.97, 37.41], [0.58, 3.56, 37.11], [0.58, 0.73, 37.11], [5.09, 4.95, 35.38], [2.08, 2.14, 35.42], [2.49, 5.01, 35.39], [4.67, 2.34, 35.4], [0.77, 3.46, 33.55], [0.5, 0.67, 33.86], [2.11, 4.98, 33.38], [5.06, 2.17, 33.4], [3.73, 3.76, 33.05], [3.45, 0.86, 33.37], [5.09, 5.24, 31.5], [1.89, 1.83, 31.68], [1.82, 5.26, 31.17], [5.42, 1.9, 31.48]], "largest_force_eV_per_A": 0.048}, "notes_on_the_results": {"warnings": ["Alone, the slab of PtAs₂ has states deep in its gap, as a face that isn't fully reconstructed does. Its bare levels, the dipole and the work may therefore be far from a real surface's, and so may the line-up where the crystals hardly bond.", "The joined cell has next to no gap in r²SCAN, so the offsets depend on how the states there are filled.", "The joined cell has rearranged, moving an atom of As in PtAs₂ by 1.5 Å, and another search could end elsewhere.", "The comparison with measurements had no search of the whole zone, and took every spin–orbit shift from r²SCAN, so it doesn't test how the edges of PtAs₂ are found here."]}, "run_times": ["structure search with the learned potential PET-MAD and D3 (276 atoms): 849 s on 16 vCPUs (AMD EPYC).", "r²SCAN+rVV10 potentials and edges of a bulk crystal in our DFT code, 2 runs (12 to 24 atoms): 6 to 11 s each on 16 vCPUs (AMD EPYC).", "HSE06 band edges of a bulk crystal in our DFT code (12 atoms): 10 s on 16 vCPUs (AMD EPYC).", "HSE06 band edges of a bulk crystal in our DFT code (24 atoms): 8 s on 60 vCPUs (AMD EPYC).", "r²SCAN+rVV10 relaxation of a slab in our DFT code (276 atoms): 2,640 s on 60 vCPUs (AMD EPYC).", "r²SCAN+rVV10 single point of a slab in our DFT code (276 atoms): 372 s on 60 vCPUs (AMD EPYC).", "r²SCAN+rVV10 relaxation of a slab in our DFT code, 2 runs (132 to 144 atoms): 93 to 598 s each on 16 vCPUs (AMD EPYC, Intel Xeon).", "r²SCAN+rVV10 single point of a slab in our DFT code, 2 runs (132 to 144 atoms): 97 to 137 s each on 16 vCPUs (AMD EPYC).", "HSE06 band edges of PtAs₂, at listed points and over the zone, in our DFT code (12 atoms): 17 s on 16 vCPUs (AMD EPYC).", "HSE06 band edges of Sr₃Sn₂O₇, at listed points and over the zone, in our DFT code (24 atoms): 26 s on 16 vCPUs (AMD EPYC)."]}